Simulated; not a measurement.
{"material": "R-3m PdCoO₂(01-12) on P2₁/c HfO₂(11-1)", "family": "metals on semiconductors and insulators", "design": {"substrate": "HfO2", "film": "PdCoO2", "fit": 1}, "method": "One abrupt interface between two stoichiometric slabs in vacuum, at 0 K, with the film strained to the substrate. Indices are on the axes of each space group's standard setting. Each crystal was relaxed beforehand in r²SCAN+rVV10 in VASP. The learned potential PET-MAD ranked its faces and endings, and with D3 chose the arrangement, and but for magnetic metals and some other magnets set the film's thinning and inner displacements and each slab's far face, which DFT holds as they are. r²SCAN+rVV10 in our DFT code (PAW, 480 eV, dipole correction) relaxed up to 6 Å on each side of the interface, and the same atoms of each slab alone, for up to three pairs of endings. The values are those of the pair with the highest work of separation less the cost of its two cuts, which is the potential's less what the bare slabs gain in DFT. Band edges are those of the unstrained bulk crystals in HSE06, plus any spin–orbit shift from r²SCAN in VASP, lined up by the atoms' potentials in each slab's middle, and followed to the interface along any field there.", "check_against_measurements": {"summary": "The barriers were compared with published measurements on 249 pairs, whatever face was measured and with a pair's two barriers related by its measured gap, and were 0.45 eV off for electrons and 0.53 for holes (root mean square), with the largest misses on wide gaps. Their differences between two substrates under one metal beat predicting none, though for electrons only narrowly without the gaps of over 5 eV, but those between two metals on one substrate didn't: they were 0.44 eV off against 0.38, though 70% of those measured at 0.2 eV or more had the right sign. The works were compared with those of 62 pairs, mostly from liquid drops on ceramics or glass and then raised by 28% (the median by which the solid metals' calculated surface energies exceed their liquids' measured surface tensions), and were 0.76 J/m² too high on average, most of all on nitrides, SiC and diamond, and their differences were worse than predicting none (1.04 against 0.54 J/m²). The dipole is unchecked. Where two metals' barriers were calculated to differ by 0.65 eV or more, the measured difference was typically a third of that, so a ranking of metals is the calculation's, and may not hold in real contacts. The 25 electron barriers that were calculated at 0.6 eV or less, with 1.5 eV or more for holes, were 0.5 eV too low on average. About a fifth of the library was added after this comparison: most of its magnets, ordered alloys and semimetals, every crystal of over 24 atoms, and those with Pr, Nd or a noble gas. Eleven electron barriers with those metals, seven of them Cr's, were then 0.77 eV off, or 0.43 without Cr on BN, which was 2.2 eV too low. Three more were stopped unfinished.", "properties": {"electron barrier": {"bar": "missed, with an error in a change of substrate of 0.63 eV, against a bar of 0.40 and 1.31 for predicting no change", "least_change_taken_as_resolved": "0.65 eV"}, "hole barrier": {"bar": "missed, with an error in a change of substrate of 0.80 eV, against a bar of 0.40 and 1.71 for predicting no change", "least_change_taken_as_resolved": "0.8 eV"}}, "failed": {"a barrier's change between two metals on one substrate": "an error of 0.44 eV, against a bar of 0.40 and 0.38 for predicting no change", "work of separation": "an error in a change of 1.04 J/m², against a bar of 0.45 and 0.54 for predicting no change"}}, "warnings": ["Nothing tests how far the two crystals would react in time, or whether this interface could be grown. Other faces, endings or oxygen contents can give very different values."], "caution": "Some of these results are doubtful; see the notes after them.", "substrate": {"formula": "HfO2", "space_group": "P2_1/c", "lattice_lengths_A": [5.093, 5.17, 5.267], "face": "(11-1)", "cells_in_the_ending": 1, "outer_planes_before_relaxing": "O, O₂ at 0.5 Å, Hf₂O at 1.0 Å, Hf₂O at 1.4 Å", "on_the_relaxed_bare_face": "each element's outermost atom lies at a depth of 0.0 Å for O and 0.9 Å for Hf", "hse06_gap_eV": 5.67, "r2scan_rvv10_gap_without_spin_orbit_coupling_eV": 4.57, "spin_orbit_coupling_included": true, "bare_ionisation_energy_eV": 7.94, "bare_electron_affinity_eV": 2.28}, "film": {"formula": "PdCoO2", "space_group": "R-3m", "lattice_lengths_A": [2.817, 2.817, 17.74], "face": "(01-12)", "cells_in_the_ending": 1, "outer_planes_before_relaxing": "O, PdCo at 0.5 Å, O at 1.1 Å, O at 2.4 Å", "on_the_relaxed_bare_face": "each element's outermost atom lies at a depth of 0.0 Å for O, 0.5 Å for Co and 0.6 Å for Pd", "note": "The lattice lengths are the unstrained crystal's, and the bare levels the strained film's.", "bare_work_function_eV": 5.03}, "fit": "5 cells of PdCoO₂(01-12) on 2 of HfO₂(11-1), with [20-2-1] along [101], in 87.2 Å² and 244 atoms; the film is strained by +3.1% and −2.1% in the plane and −0.1% along its normal", "values": {"electron_barrier_eV": 2.74, "hole_barrier_eV": 2.92, "work_of_separation_J_per_m2": 1.75, "shortest_distance_across_A": 1.86, "interface_dipole_eV": 0.01}, "standard_errors": {}, "definitions": {"electron_barrier_eV": "The substrate's conduction edge less the Fermi level.", "hole_barrier_eV": "The Fermi level less the substrate's valence edge.", "work_of_separation_J_per_m2": "The energy to part the interface into two relaxed slabs, with the film still strained.", "shortest_distance_across_A": "The shortest distance between an atom of the substrate and one of the film.", "interface_dipole_eV": "How far joining raises the film's levels against the substrate's, from where a common vacuum level puts them."}, "search": ["the learned potential PET-MAD, with D3's dispersion, relaxed 32 placings, and has a work of separation of 1.74 J/m² for this one", "HfO₂ ends, before relaxing and in one cell of its face, in O, O₂ at 0.5 Å, Hf₂O at 1.0 Å, Hf₂O at 1.4 Å", "PdCoO₂ ends, before relaxing and in one cell of its face, in O, PdCo at 0.5 Å, O at 1.1 Å, O at 2.4 Å"], "other_endings": [], "bonding": "shortest distance across 1.86 Å (Co–O, the film's atom first); contacts within 1.17 times their covalent radii and 0.7 Å of both atoms' shortest: Co–O 4.6 per nm² at 1.86–2.04 Å, O–Hf 5.7 per nm² at 2.11–2.67 Å, Pd–O 1.1 per nm² at 2.29 Å, Pd–Hf 2.3 per nm² at 3.11–3.30 Å", "structure": {"cell_A": [[6.701, 0.0, 0.0], [-0.268, 13.012, 0.0], [0.0, 0.0, 43.2]], "symbols": "O O O Hf O Hf Hf O Hf O O O O O O Hf O Hf Hf O Hf O O O O O O Hf O Hf Hf O Hf O O O O O O Hf O Hf Hf O Hf O O O O O O Hf O Hf Hf O Hf O O O O O O Hf O Hf Hf O Hf O O O O O O Hf O Hf Hf O Hf O O O O O O Hf O Hf Hf O Hf O O O O O O Hf O Hf Hf O Hf O O O O O O Hf O Hf Hf O Hf O O O O O O Hf O Hf Hf O Hf O O O O O O Hf O Hf Hf O Hf O O O O Co Pd O O Co Pd O O Co Pd O O Co Pd O O Co Pd O O Co Pd O O Co Pd O O Co Pd O O Co Pd O O Co Pd O O Co Pd O O Co Pd O O Co Pd O O Co Pd O O Co Pd O O Co Pd O O Co Pd O O Co Pd O O Co Pd O O Co Pd O O Co Pd O O Co Pd O O Co Pd O O Co Pd O O Co Pd O", "substrate_atoms": 144, "positions_from_the_learned_potential_A": [[4.36, 2.14, 6.71], [1.39, 1.3, 7.15], [6.09, 4.48, 7.25], [6.1, 2.25, 7.6], [5.95, 0.16, 7.66], [4.46, 5.87, 7.88], [1.16, 5.16, 8.16], [3.08, 4.29, 7.82], [2.99, 2.24, 8.14], [3.2, 0.11, 8.66], [1.01, 3.19, 8.87], [4.91, 2.4, 9.2], [4.22, 6.13, 9.84], [1.46, 5.44, 10.22], [2.74, 2.02, 10.44], [6.17, 6.36, 10.76], [5.99, 4.32, 10.92], [1.23, 3.39, 11.0], [4.69, 2.76, 11.19], [6.63, 1.84, 11.31], [2.94, 6.34, 11.47], [3.19, 4.17, 11.77], [4.45, 0.74, 11.98], [4.88, 6.46, 12.35], [1.02, 3.81, 13.02], [4.93, 3.02, 13.39], [2.71, 6.12, 13.59], [2.96, 3.93, 13.9], [2.76, 1.91, 14.04], [4.7, 1.02, 14.16], [1.47, 0.35, 14.34], [-0.08, 5.97, 14.46], [6.43, 3.94, 14.6], [-0.03, 1.76, 14.91], [4.45, 4.85, 15.11], [1.66, 4.06, 15.48], [4.5, 1.42, 16.15], [1.71, 0.63, 16.52], [6.19, 3.72, 16.73], [6.44, 1.54, 17.04], [2.76, 6.02, 17.18], [4.7, 5.13, 17.3], [1.47, 4.46, 17.47], [3.4, 3.57, 17.59], [3.21, 1.55, 17.73], [-0.03, 5.87, 18.04], [1.23, 2.46, 18.25], [5.15, 1.66, 18.62], [4.5, 5.53, 19.29], [1.7, 4.72, 19.66], [2.98, 1.31, 19.86], [6.43, 5.65, 20.18], [6.26, 3.64, 20.45], [1.49, 2.71, 20.43], [4.96, 2.04, 20.61], [0.16, 1.15, 20.64], [3.17, 5.67, 20.83], [3.48, 3.45, 21.17], [4.71, 0.07, 21.43], [5.1, 5.97, 21.7], [1.36, 2.83, 22.44], [5.23, 2.22, 22.83], [2.96, 5.35, 22.86], [3.24, 3.2, 23.32], [3.13, 1.21, 23.9], [5.03, 0.34, 23.7], [4.95, 6.07, 23.66], [0.16, 5.18, 23.53], [0.05, 3.24, 23.97], [0.39, 1.11, 24.51], [4.73, 4.17, 24.41], [1.97, 3.66, 24.78], [0.87, 8.64, 6.71], [4.61, 7.81, 7.15], [2.6, 10.99, 7.25], [2.61, 8.76, 7.6], [2.46, 6.66, 7.66], [0.97, 12.38, 7.88], [4.37, 11.67, 8.16], [6.29, 10.79, 7.82], [6.2, 8.75, 8.14], [6.42, 6.61, 8.66], [4.22, 9.7, 8.87], [1.43, 8.91, 9.2], [0.74, 12.64, 9.84], [4.67, 11.94, 10.22], [5.95, 8.53, 10.44], [2.68, 12.87, 10.76], [2.51, 10.83, 10.92], [4.45, 9.9, 11.0], [1.2, 9.27, 11.19], [3.14, 8.35, 11.31], [6.16, 12.84, 11.47], [6.41, 10.67, 11.77], [0.97, 7.25, 11.98], [1.39, 12.96, 12.35], [4.24, 10.32, 13.02], [1.45, 9.53, 13.39], [5.93, 12.62, 13.59], [6.17, 10.44, 13.9], [5.98, 8.41, 14.04], [1.21, 7.53, 14.16], [4.68, 6.86, 14.34], [3.14, 12.47, 14.46], [2.94, 10.45, 14.6], [3.19, 8.26, 14.91], [0.97, 11.36, 15.11], [4.88, 10.57, 15.48], [1.02, 7.92, 16.15], [4.93, 7.13, 16.52], [2.71, 10.23, 16.73], [2.96, 8.04, 17.04], [5.98, 12.52, 17.18], [1.21, 11.63, 17.3], [4.68, 10.96, 17.47], [-0.08, 10.08, 17.59], [6.43, 8.05, 17.73], [3.19, 12.37, 18.04], [4.45, 8.96, 18.25], [1.66, 8.17, 18.62], [1.02, 12.03, 19.29], [4.93, 11.22, 19.7], [6.2, 7.86, 19.87], [2.95, 12.16, 20.19], [2.75, 10.15, 20.46], [4.69, 9.23, 20.48], [1.46, 8.56, 20.64], [3.36, 7.69, 20.65], [6.41, 12.16, 20.91], [-0.02, 9.96, 21.32], [1.21, 6.58, 21.39], [1.63, 12.44, 21.77], [4.49, 9.43, 22.51], [1.75, 8.68, 22.95], [6.17, 11.96, 23.06], [6.41, 9.63, 23.45], [6.34, 7.62, 23.84], [1.54, 6.67, 23.69], [1.47, 12.66, 23.74], [3.41, 11.78, 23.69], [3.17, 9.8, 24.09], [3.42, 7.07, 24.62], [1.2, 10.73, 24.47], [5.02, 9.63, 24.94], [1.15, 9.28, 36.49], [0.89, 11.03, 35.94], [2.83, 8.48, 35.9], [5.89, 10.25, 35.48], [1.24, 10.85, 34.15], [6.32, 10.03, 33.63], [2.97, 10.03, 33.6], [5.98, 11.82, 33.09], [0.07, 9.81, 31.81], [6.43, 11.59, 31.28], [1.79, 8.99, 31.28], [4.8, 10.77, 30.78], [0.21, 11.37, 29.49], [5.28, 10.54, 28.99], [1.94, 10.53, 29.01], [3.66, 9.71, 28.45], [5.79, 10.33, 27.24], [4.2, 9.55, 26.66], [0.82, 9.55, 26.7], [2.54, 8.83, 26.02], [6.56, 6.68, 36.49], [6.3, 8.43, 35.94], [1.54, 5.88, 35.9], [4.6, 7.64, 35.48], [-0.04, 8.25, 34.15], [5.03, 7.43, 33.63], [1.68, 7.43, 33.6], [4.69, 9.21, 33.09], [5.49, 7.2, 31.81], [5.14, 8.99, 31.28], [0.51, 6.39, 31.28], [3.51, 8.17, 30.74], [5.63, 8.75, 29.49], [4.0, 7.92, 28.92], [0.66, 7.94, 28.93], [2.38, 7.13, 28.32], [4.51, 7.73, 27.12], [2.87, 7.0, 26.47], [6.24, 6.92, 26.56], [1.26, 6.17, 25.83], [5.28, 4.08, 36.49], [5.01, 5.82, 35.94], [0.25, 3.27, 35.9], [3.31, 5.04, 35.48], [5.37, 5.64, 34.15], [3.74, 4.83, 33.63], [0.39, 4.82, 33.6], [3.4, 6.61, 33.09], [4.2, 4.6, 31.81], [3.86, 6.39, 31.28], [5.92, 3.79, 31.28], [2.23, 5.57, 30.72], [4.32, 6.14, 29.46], [2.69, 5.35, 28.87], [6.05, 5.34, 28.9], [1.06, 4.55, 28.31], [3.15, 5.15, 27.04], [1.52, 4.27, 26.49], [4.88, 4.3, 26.64], [6.56, 3.43, 26.06], [3.99, 1.48, 36.49], [3.73, 3.22, 35.94], [5.67, 0.67, 35.9], [2.03, 2.44, 35.48], [4.08, 3.04, 34.15], [2.46, 2.23, 33.63], [5.81, 2.22, 33.6], [2.12, 4.01, 33.09], [2.91, 2.0, 31.81], [2.57, 3.78, 31.28], [4.64, 1.18, 31.28], [0.94, 2.97, 30.73], [3.01, 3.56, 29.44], [1.37, 2.75, 28.89], [4.73, 2.74, 28.9], [6.45, 1.9, 28.32], [1.8, 2.47, 27.09], [0.15, 1.6, 26.48], [3.5, 1.6, 26.59], [5.16, 0.72, 25.91], [2.44, 11.88, 36.49], [2.44, 0.62, 35.94], [4.11, 11.08, 35.9], [0.47, 12.85, 35.48], [2.8, 0.44, 34.15], [0.9, 12.64, 33.63], [4.25, 12.63, 33.6], [0.83, 1.41, 33.09], [1.36, 12.41, 31.81], [1.28, 1.18, 31.28], [3.08, 11.59, 31.28], [6.36, 0.37, 30.74], [1.73, 0.97, 29.46], [0.11, 0.14, 28.92], [3.47, 0.16, 28.98], [4.92, 12.33, 28.45], [0.26, 12.89, 27.09], [5.31, 12.06, 26.66], [2.04, 12.1, 26.74], [3.72, 11.27, 26.23]], "relaxed_positions_A": [[4.36, 2.14, 6.71], [1.39, 1.3, 7.15], [6.09, 4.48, 7.25], [6.1, 2.25, 7.6], [5.95, 0.16, 7.66], [4.46, 5.87, 7.88], [1.16, 5.16, 8.16], [3.08, 4.29, 7.82], [2.99, 2.24, 8.14], [3.2, 0.11, 8.66], [1.01, 3.19, 8.87], [4.91, 2.4, 9.2], [4.22, 6.13, 9.84], [1.46, 5.44, 10.22], [2.74, 2.02, 10.44], [6.17, 6.36, 10.76], [5.99, 4.32, 10.92], [1.23, 3.39, 11.0], [4.69, 2.76, 11.19], [6.63, 1.84, 11.31], [2.94, 6.34, 11.47], [3.19, 4.17, 11.77], [4.45, 0.74, 11.98], [4.88, 6.46, 12.35], [1.02, 3.81, 13.02], [4.93, 3.02, 13.39], [2.71, 6.12, 13.59], [2.96, 3.93, 13.9], [2.76, 1.91, 14.04], [4.7, 1.02, 14.16], [1.47, 0.35, 14.34], [-0.08, 5.97, 14.46], [6.43, 3.94, 14.6], [-0.03, 1.76, 14.91], [4.45, 4.85, 15.11], [1.66, 4.06, 15.48], [4.5, 1.42, 16.15], [1.71, 0.63, 16.52], [6.19, 3.72, 16.73], [6.44, 1.54, 17.04], [2.76, 6.02, 17.18], [4.7, 5.13, 17.3], [1.47, 4.46, 17.47], [3.4, 3.57, 17.59], [3.21, 1.55, 17.73], [-0.03, 5.87, 18.04], [1.23, 2.46, 18.25], [5.15, 1.66, 18.62], [4.5, 5.53, 19.29], [1.7, 4.72, 19.65], [2.98, 1.31, 19.86], [6.44, 5.65, 20.18], [6.26, 3.64, 20.43], [1.5, 2.71, 20.43], [4.96, 2.04, 20.61], [0.17, 1.15, 20.64], [3.17, 5.68, 20.82], [3.49, 3.45, 21.17], [4.71, 0.06, 21.42], [5.1, 5.96, 21.69], [1.36, 2.86, 22.43], [5.25, 2.22, 22.82], [2.97, 5.37, 22.85], [3.24, 3.21, 23.31], [3.13, 1.22, 23.85], [5.03, 0.34, 23.72], [4.96, 6.07, 23.66], [0.17, 5.19, 23.51], [0.05, 3.25, 23.97], [0.4, 1.13, 24.53], [4.75, 4.16, 24.38], [1.98, 3.67, 24.78], [0.87, 8.64, 6.71], [4.61, 7.81, 7.15], [2.6, 10.99, 7.25], [2.61, 8.76, 7.6], [2.46, 6.66, 7.66], [0.97, 12.38, 7.88], [4.37, 11.67, 8.16], [6.29, 10.79, 7.82], [6.2, 8.75, 8.14], [6.42, 6.61, 8.66], [4.22, 9.7, 8.87], [1.43, 8.91, 9.2], [0.74, 12.64, 9.84], [4.67, 11.94, 10.22], [5.95, 8.53, 10.44], [2.68, 12.87, 10.76], [2.51, 10.83, 10.92], [4.45, 9.9, 11.0], [1.2, 9.27, 11.19], [3.14, 8.35, 11.31], [6.16, 12.84, 11.47], [6.41, 10.67, 11.77], [0.97, 7.25, 11.98], [1.39, 12.96, 12.35], [4.24, 10.32, 13.02], [1.45, 9.53, 13.39], [5.93, 12.62, 13.59], [6.17, 10.44, 13.9], [5.98, 8.41, 14.04], [1.21, 7.53, 14.16], [4.68, 6.86, 14.34], [3.14, 12.47, 14.46], [2.94, 10.45, 14.6], [3.19, 8.26, 14.91], [0.97, 11.36, 15.11], [4.88, 10.57, 15.48], [1.02, 7.92, 16.15], [4.93, 7.13, 16.52], [2.71, 10.23, 16.73], [2.96, 8.04, 17.04], [5.98, 12.52, 17.18], [1.21, 11.63, 17.3], [4.68, 10.96, 17.47], [-0.08, 10.08, 17.59], [6.43, 8.05, 17.73], [3.19, 12.37, 18.04], [4.45, 8.96, 18.25], [1.66, 8.17, 18.62], [1.02, 12.03, 19.29], [4.93, 11.22, 19.69], [6.2, 7.86, 19.87], [2.95, 12.16, 20.19], [2.75, 10.15, 20.44], [4.69, 9.23, 20.48], [1.46, 8.56, 20.64], [3.37, 7.7, 20.66], [6.41, 12.17, 20.9], [-0.02, 9.96, 21.32], [1.22, 6.58, 21.38], [1.64, 12.44, 21.77], [4.49, 9.46, 22.5], [1.77, 8.67, 22.94], [6.18, 12.0, 23.06], [6.41, 9.63, 23.45], [6.34, 7.62, 23.8], [1.55, 6.66, 23.7], [1.48, 12.67, 23.74], [3.42, 11.79, 23.68], [3.17, 9.81, 24.07], [3.43, 7.05, 24.63], [1.21, 10.72, 24.41], [5.01, 9.62, 24.94], [1.15, 9.29, 36.49], [0.89, 11.03, 35.95], [2.83, 8.48, 35.9], [5.89, 10.25, 35.48], [1.25, 10.85, 34.15], [6.32, 10.04, 33.64], [2.97, 10.03, 33.61], [5.98, 11.82, 33.09], [0.08, 9.81, 31.81], [6.43, 11.6, 31.28], [1.8, 9.0, 31.28], [4.8, 10.78, 30.78], [0.2, 11.38, 29.49], [5.27, 10.55, 29.0], [1.93, 10.54, 29.01], [3.65, 9.72, 28.45], [5.78, 10.34, 27.25], [4.2, 9.56, 26.66], [0.83, 9.56, 26.74], [2.55, 8.85, 26.01], [6.57, 6.68, 36.49], [6.31, 8.43, 35.95], [1.54, 5.88, 35.9], [4.6, 7.65, 35.48], [-0.04, 8.25, 34.15], [5.03, 7.43, 33.64], [1.68, 7.43, 33.61], [4.69, 9.22, 33.09], [5.49, 7.21, 31.81], [5.15, 8.99, 31.28], [0.51, 6.39, 31.28], [3.52, 8.17, 30.74], [5.63, 8.75, 29.49], [4.0, 7.94, 28.93], [0.66, 7.94, 28.94], [2.37, 7.14, 28.32], [4.51, 7.74, 27.13], [2.88, 7.01, 26.47], [6.24, 6.93, 26.58], [1.27, 6.17, 25.82], [5.28, 4.08, 36.49], [5.02, 5.83, 35.95], [0.26, 3.28, 35.9], [3.32, 5.04, 35.48], [5.38, 5.65, 34.15], [3.75, 4.83, 33.64], [0.4, 4.83, 33.61], [3.41, 6.62, 33.09], [4.2, 4.61, 31.81], [3.86, 6.39, 31.28], [5.93, 3.79, 31.28], [2.23, 5.58, 30.72], [4.32, 6.15, 29.46], [2.69, 5.36, 28.88], [6.05, 5.35, 28.9], [1.06, 4.55, 28.32], [3.15, 5.16, 27.05], [1.53, 4.27, 26.49], [4.88, 4.3, 26.66], [6.56, 3.44, 26.06], [3.99, 1.48, 36.49], [3.73, 3.23, 35.95], [5.67, 0.68, 35.9], [2.03, 2.44, 35.48], [4.09, 3.05, 34.15], [2.46, 2.23, 33.64], [5.81, 2.23, 33.61], [2.12, 4.01, 33.09], [2.92, 2.0, 31.81], [2.57, 3.79, 31.28], [4.64, 1.19, 31.28], [0.94, 2.98, 30.73], [3.01, 3.57, 29.44], [1.37, 2.75, 28.89], [4.73, 2.74, 28.9], [6.44, 1.91, 28.33], [1.79, 2.47, 27.1], [0.15, 1.61, 26.49], [3.49, 1.59, 26.62], [5.15, 0.72, 25.92], [2.44, 11.89, 36.49], [2.45, 0.62, 35.95], [4.12, 11.09, 35.9], [0.48, 12.85, 35.48], [2.8, 0.44, 34.15], [0.91, 12.64, 33.64], [4.26, 12.64, 33.61], [0.83, 1.41, 33.09], [1.36, 12.41, 31.81], [1.29, 1.19, 31.28], [3.08, 11.6, 31.28], [6.36, 0.38, 30.75], [1.73, 0.98, 29.46], [0.11, 0.15, 28.93], [3.47, 0.17, 28.98], [4.92, 12.34, 28.46], [0.26, 12.9, 27.11], [5.31, 12.06, 26.67], [2.03, 12.1, 26.75], [3.73, 11.28, 26.22]], "largest_force_eV_per_A": 0.02}, "notes_on_the_results": {"known_limit": "Against measurements of liquid metals on crystals with a gap, this method's works of separation did worse than predicting no change. They are those of ideal, clean faces, and can be many times the measured ones, above all on diamond, SiC and nitrides. "}, "run_times": ["structure search with the learned potential PET-MAD and D3 (244 atoms): 452 s on 16 vCPUs (Intel Xeon).", "r²SCAN+rVV10 potentials and edges of a bulk crystal in our DFT code (12 atoms): 13 s on 16 vCPUs (AMD EPYC).", "HSE06 band edges of a bulk crystal in our DFT code (12 atoms): 9 s on 16 vCPUs (AMD EPYC).", "r²SCAN+rVV10 relaxation of a slab in our DFT code, 3 runs (100 to 244 atoms): 143 to 2,011 s each on 16 vCPUs (AMD EPYC, Intel Xeon).", "r²SCAN+rVV10 single point of a slab in our DFT code (244 atoms): 633 s on 60 vCPUs (AMD EPYC).", "r²SCAN+rVV10 single point of a slab in our DFT code, 2 runs (100 to 144 atoms): 179 to 376 s each on 16 vCPUs (AMD EPYC, Intel Xeon)."]}